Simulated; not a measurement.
{"reaction": "MoO2Br2 + H → MoO2Br + HBr", "what": "Abstraction in the gas: H takes Br from Mo.", "about": "One reaction of two uncharged molecules in the gas. The first is a precursor for atomic layer or chemical vapour deposition, a fragment of one or the product of its earlier exchanges, and the other a co-reactant, etchant, by-product or radical that it may meet. Such reactions run where doses overlap, and are only analogues of those on a surface. The reaction was listed by rule, so the same pair may react faster in another way, and its molecules may never have been made. Each is taken as a monomer, though some, such as BH3 and many of Al's, dimerise. Formulas show which atoms are joined, and no multiple bonds.", "method": {"program": "PySCF 2.15.1, in Gaussian basis sets with density fitting. Elements beyond Kr have scalar-relativistic core potentials, and lighter ones no relativity.", "search": "The learned potential OrbMol-v2 searched each molecule's shapes, conformers and spins. It sought the path from random guesses with the bonds half made, and by drawing the free molecules together, and followed each saddle down on both sides. Isomers of one complex are taken to interconvert freely.", "structures": "The lowest few forms of each molecule and the lowest path's saddles were relaxed in ωB97X-D3(BJ), in def2-TZVP with def2-SVP on C and H. So were that path's intermediates, and the reactants' complex and the deepest one where the potential binds them by over 34 kJ/mol, in one whole spin. That functional also gave the harmonic vibrations (by finite differences), the dipoles, the Mayer bond orders and the Hirshfeld charges, whose free atoms are spherical, spin-restricted Hartree–Fock ones.", "energies": "Single points on those structures in def2-TZVPD, with no counterpoise correction. ωB97M-V is the main method, and each molecule has the spin that is lowest in it. Open shells are unrestricted, and so is a singlet saddle, pair's complex or molecule with a partly filled d shell, where ωB97X-D3(BJ) finds that lower. Those states were tested for stability only in that functional, from which the others start. The d⁰ molecules of Cr, Ru and Os were tested too, unless a doubt says otherwise, but are taken as open shells only where all four functionals prefer that by 8 kJ/mol or more, since exact exchange favours it. Other singlet molecules are restricted and untested. r²SCAN has no exact exchange, and usually puts barriers too low. Spin–orbit coupling is left out, but for the levels of free O, OH and halogen atoms, which are from separate first-order PBE0 runs in our DFT code.", "CCSD(T)": "On restricted Hartree–Fock orbitals with a frozen core, in def2-TZVPP, plus MP2's change on going to def2-QZVPP. It isn't extrapolated to a complete basis. Transition metals' outer s and p shells, and the d shells of Ga to Br and In to I, are correlated in these valence bases with no counterpoise correction, which overbinds their saddles and complexes (by up to 26 kJ/mol, or 39%, in a few tests in MP2).", "thermal_terms": "Ideal gases at 1 bar, of rigid rotors with unscaled harmonic vibrations, each in one conformer. The entropy of modes under about 100 cm⁻¹ is damped by Grimme's formula. All the methods share these terms.", "rates": "Transition-state theory from the free reactants over each saddle, with Eckart's tunnelling. That is in series with their meeting, as hard spheres 5 Å across, and with the products' parting, by detailed balance with such a meeting (or for a single product, with its falling apart at kT/h). They're forward rates, in the limit of high pressure, with any complex in a steady state. An error of 10 kJ/mol changes one eightfold at 300 °C. The shared entropies' error can be tenfold too, and isn't in the spread."}, "known_errors": ["Against measurements on small molecules, ωB97M-V missed three of our five marks. Its reaction enthalpies are off by 7 kJ/mol on average (8%) in 27 cases with no transition metal, which passed, and by 20 (24%) in 14 with one, which missed. Its 16 rates of abstraction are off threefold on average, which passed. Its 12 other rates are off twentyfold, and their changes between like cases by 106%, which missed. The worst are its only two of transition metals: Ti(NMe2)4 with NH3 is ten million times too slow, for no known reason, and Fe(CO)4 with H2, which changes spin, 20,000 times too fast. Its 20 activation energies are off by 7 kJ/mol (42%), which missed. In that order CCSD(T), which lacks that Ti case, is off by 6%, 16%, elevenfold, eightfold and 21%. Four more cases have no calculated rate. Nearly all the rates are of silanes and germanes, and none is of Mo, W, Ru, Rh or Ir, nor of an exchange between centres, a silylation, an addition to an oxo or a transfer of O.", "In 47 random cases with a rate, most of them small, a separate search from other random starts gave one over ten times higher in 1 (2%), by 300,000 times, and over ten times lower in 2.", "DFT refines only the potential's lowest saddle for a stage, unless that fails. "], "molecules": {"MoO2Br2": {"spin": "singlet", "reacting_bonds": ["Mo–Br 2.38 Å, order 1.03"], "charges_e": ["Mo +0.83"], "dipole_D": 1.25, "symmetry_number": 2}, "H": {"spin": "doublet", "dipole_D": 0.0, "symmetry_number": 1}, "MoO2Br": {"spin": "doublet", "charges_e": ["Mo +0.83"], "dipole_D": 2.05, "symmetry_number": 1}, "HBr": {"spin": "singlet", "reacting_bonds": ["H–Br 1.42 Å, order 0.99"], "dipole_D": 0.95, "symmetry_number": 1}}, "reaction_enthalpy_at_298_K_kJ_mol": {"ωB97M-V": -28.1, "PW6B95-D3(BJ)": -13.1, "PBE0-D3(BJ)": -5.4, "r²SCAN-D4": 5.9, "CCSD(T)": -14.7, "range": "34.0 kJ/mol, 253% of their mean size", "signs": "differ"}, "of_which_zero_point_kJ_mol": 11.1, "reaction_entropy_at_298_K_J_mol_K": 58.0, "ωB97M-V_reaction_free_energy_at_1_bar_kJ_mol": {"100 °C": -49.8, "200 °C": -55.3, "300 °C": -60.6, "400 °C": -65.6}, "paths": [{"whole_spin": "doublet", "tries": 264, "path": "The lowest that one search found. A lower one may exist.", "another_search": "Those tries were in two searches, of which the other gave a path that DFT didn't confirm whole.", "stages": [{"saddle_between": "the reactants' complex and the products' complex, by descents in DFT", "imaginary_mode_cm-1": "315i", "enthalpy_over_the_free_reactants_at_298_K_kJ_mol": {"r²SCAN-D4": 9.0, "signs": "agree"}, "of_which_zero_point_kJ_mol": 11.7, "entropy_at_298_K_J_mol_K": -92.8, "parting": ["Mo–Br 2.57 Å, order 0.72"], "forming": ["H–Br 1.95 Å, order 0.29"], "other_bonds_between_the_two": ["Mo–H 1.88 Å, order 0.50"], "charge_on_the_first_reactants_atoms_e": 0.0, "spin_on_them": 0.73, "structure_Å": "Mo 0.00 0.00 0.00; Br -1.66 -1.17 1.56; Br 1.31 -1.58 -1.21; O -1.23 0.61 -0.95; O 0.92 1.33 0.35; H 0.14 -0.48 1.81"}], "lowest_complexes_found": [{"what": "the products' complex", "enthalpy_over_the_free_reactants_at_298_K_kJ_mol": {"ωB97M-V": -78.8, "PW6B95-D3(BJ)": -62.7, "PBE0-D3(BJ)": -57.7, "r²SCAN-D4": -39.9, "range": "38.9 kJ/mol, 65% of their mean size", "signs": "agree"}, "entropy_at_298_K_J_mol_K": -78.1, "parting": ["Mo–Br 2.63 Å, order 0.49"], "forming": ["H–Br 1.44 Å, order 0.90"], "charge_on_the_first_reactants_atoms_e": -0.13, "spin_on_them": 0.98}, {"what": "the reactants' complex", "enthalpy_over_the_free_reactants_at_298_K_kJ_mol": {"ωB97M-V": -17.0, "PW6B95-D3(BJ)": -23.9, "PBE0-D3(BJ)": -23.4, "r²SCAN-D4": -27.7, "range": "10.7 kJ/mol, 47% of their mean size", "signs": "agree"}, "entropy_at_298_K_J_mol_K": -91.0, "parting": ["Mo–Br 2.49 Å, order 0.76"], "forming": ["H–Br 1.88 Å, order 0.32"], "other_bonds_between_the_two": ["Mo–H 1.85 Å, order 0.51"], "charge_on_the_first_reactants_atoms_e": -0.03, "spin_on_them": 0.81}]}], "rates": {"caution": "Some of these results are doubtful; see the notes after them.", "°C": [100, 200, 300, 400], "log10_rate_constant_cm3_per_molecule_and_s": {"ωB97M-V": [-15.3, -14.3, -13.6, -13.2], "PW6B95-D3(BJ)": [-13.8, -13.1, -12.7, -12.3], "PBE0-D3(BJ)": [-13.9, -13.2, -12.8, -12.4], "r²SCAN-D4": [-12.5, -12.1, -11.8, -11.6], "CCSD(T)": [-14.7, -13.9, -13.3, -12.9], "range": [2.8, 2.2, 1.8, 1.6]}, "ωB97M-V_log10_chance_per_collision": [-6.6, -5.7, -5.1, -4.6], "ωB97M-V_limited_at_300_°C_by": "a saddle", "ωB97M-V_tunnelling_factor_at_the_highest_saddle": [1.1, 1.0, 1.0, 1.0], "notes_on_the_results": {"caution": ["The other search's path has no rate, and may lie lower, so the real rate may be far higher than the one given."]}}, "doubts": ["Some of these results are doubtful; see the notes after them."], "notes_on_the_results": {"doubts": ["Only one of the two searches found the lowest saddle on the potential, which isn't the one here, and it found no other near it. So this pair's saddles are easily missed, and a far lower one may exist.", "The other search's path has no rate, and may lie lower, so the real rate may be far higher than the one given."]}, "run_times": ["search over shapes, conformers and spins, with the learned potential OrbMol-v2, 3 runs (2 to 5 atoms): 14 to 17 s each on 4 vCPUs (AMD EPYC).", "ωB97X-D3(BJ) relaxations and vibrations, and single points in four functionals, in PySCF (5 atoms): 280 s on 8 vCPUs (AMD EPYC).", "ωB97X-D3(BJ) relaxations and vibrations, and single points in four functionals, in PySCF, 2 runs (1 to 2 atoms): 3 to 10 s each on 4 vCPUs (AMD EPYC).", "ωB97X-D3(BJ) relaxations and vibrations, and single points in four functionals, in PySCF (4 atoms): 415 s on 16 vCPUs (AMD EPYC).", "search for a reaction's path, with the learned potential OrbMol-v2, 2 runs (6 atoms): 170 to 193 s each on 16 vCPUs (AMD EPYC).", "ωB97X-D3(BJ) saddle search and vibrations, and single points in four functionals, in PySCF, 2 runs (6 atoms): 1,627 to 1,870 s each on 8 vCPUs (AMD EPYC, Intel Xeon).", "ωB97X-D3(BJ) relaxation of a complex, its vibrations, and single points in four functionals, in PySCF, 4 runs (6 atoms): 499 to 825 s each on 8 vCPUs (AMD EPYC, Intel Xeon).", "CCSD(T) in a triple-zeta basis, and MP2 in that and a quadruple-zeta one, in PySCF (6 atoms): 2,662 s on 16 vCPUs (AMD EPYC).", "CCSD(T) in a triple-zeta basis, and MP2 in that and a quadruple-zeta one, in PySCF, 2 runs (4 to 5 atoms): 795 to 796 s each on 8 vCPUs (AMD EPYC).", "CCSD(T) in a triple-zeta basis, and MP2 in that and a quadruple-zeta one, in PySCF, 2 runs (1 to 2 atoms): 2 to 6 s each on 4 vCPUs (AMD EPYC)."]}